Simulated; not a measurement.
{"material": "C2/m GaTe(20-1) on Fdd2 Ba₃P₄(110)", "family": "junctions of semiconductors and insulators", "design": {"substrate": "Ba3P4", "film": "GaTe", "fit": 1}, "method": "One abrupt interface between two stoichiometric slabs in vacuum, at 0 K, with the film strained to the substrate. Indices are on the axes of each space group's standard setting. Each crystal was relaxed beforehand in r²SCAN+rVV10 in VASP. The learned potential PET-MAD ranked its faces and endings, and with D3 chose the arrangement, and but for magnetic metals and some other magnets set the film's thinning and inner displacements and each slab's far face, which DFT holds as they are. r²SCAN+rVV10 in our DFT code (PAW, 480 eV, dipole correction) relaxed up to 6 Å on each side of the interface, and the same atoms of each slab alone, for up to three pairs of endings. The values are those of the pair with the highest work of separation less the cost of its two cuts, which is the potential's less what the bare slabs gain in DFT. Band edges are those of the unstrained bulk crystals in HSE06, plus any spin–orbit shift from r²SCAN in VASP, lined up by the atoms' potentials in each slab's middle, and followed to the interface along any field there.", "check_against_measurements": {"summary": "The valence offsets were compared with published measurements on 103 pairs, whatever face was measured, and the conduction offsets on 40, many of them derived from measured gaps. They were 0.91 and 0.93 eV off (root mean square). Half of the valence offsets were within 0.38 eV, but 19 missed by over 1 eV, and the worst by 3.9 eV. Sorted afterwards, those with a face that is said to be made neutral by a partly filled plane, or with a warning of a field, did no better than predicting no change, and those with a gap of over 6 eV were about 1.2 eV off. The work and the dipole are unchecked. About a fifth of the library was added after this comparison: most of its magnets, ordered alloys and semimetals, every crystal of over 24 atoms, and those with Pr, Nd or a noble gas.", "properties": {"valence offset": {"bar": "missed, with a mean error in a change of 0.92 eV, against a bar of 0.35 and 1.76 for predicting no change", "least_change_taken_as_resolved": "0.95 eV"}, "conduction offset": {"bar": "missed, with a mean error in a change of 0.70 eV, against a bar of 0.35 and 1.42 for predicting no change", "least_change_taken_as_resolved": "0.95 eV"}}}, "known_limit": "Our DFT code often warns that a k-mesh, which is shifted off Γ, lacks the crystal's symmetry. For 107 bulk crystals with that warning, the HSE06 gaps were within 0.1 eV of VASP's. Its effect on the slabs is untested.", "warnings": ["Nothing tests how far the two crystals would react in time, or whether this interface could be grown. Other faces, endings or oxygen contents can give very different values."], "substrate": {"formula": "Ba3P4", "space_group": "Fdd2", "lattice_lengths_A": [14.824, 18.217, 6.184], "face": "(110)", "cells_in_the_ending": 1, "outer_planes_before_relaxing": "P, Ba₂ at 0.7 Å, P₃ at 1.8 Å, Ba₂ at 2.6 Å", "on_the_relaxed_bare_face": "each element's outermost atom lies at a depth of 0.0 Å for P and 0.7 Å for Ba", "hse06_gap_eV": 1.07, "r2scan_rvv10_gap_without_spin_orbit_coupling_eV": 0.64, "spin_orbit_coupling_included": true, "bare_ionisation_energy_eV": 3.43, "bare_electron_affinity_eV": 2.36}, "film": {"formula": "GaTe", "space_group": "C2/m", "lattice_lengths_A": [17.613, 4.071, 10.493], "face": "(20-1)", "cells_in_the_ending": 1, "outer_planes_before_relaxing": "Te, Te₂ at 0.8 Å, Ga₂ at 1.5 Å, Ga at 2.4 Å", "on_the_relaxed_bare_face": "each element's outermost atom lies at a depth of 0.0 Å for Te and 1.3 Å for Ga", "note": "The lattice lengths are the unstrained crystal's, and the bare levels the strained film's.", "hse06_gap_eV": 1.65, "r2scan_rvv10_gap_without_spin_orbit_coupling_eV": 1.33, "spin_orbit_coupling_included": true, "bare_ionisation_energy_eV": 5.05, "bare_electron_affinity_eV": 3.4}, "fit": "3 cells of GaTe(20-1) on 2 of Ba₃P₄(110), with [010] along [001], in 145.2 Å² and 220 atoms; the film is strained by +1.3% and −0.8% in the plane and +0.2% along its normal", "values": {"valence_offset_eV": -0.99, "conduction_offset_eV": -0.41, "work_of_separation_J_per_m2": 0.31, "shortest_distance_across_A": 3.52, "interface_dipole_eV": 0.63, "alignment": "staggered (type II), with the lower conduction edge in GaTe and the higher valence edge in Ba₃P₄"}, "standard_errors": {}, "definitions": {"valence_offset_eV": "The film's valence edge less the substrate's.", "conduction_offset_eV": "The film's conduction edge less the substrate's.", "work_of_separation_J_per_m2": "The energy to part the interface into two relaxed slabs, with the film still strained.", "shortest_distance_across_A": "The shortest distance between an atom of the substrate and one of the film.", "interface_dipole_eV": "How far joining raises the film's levels against the substrate's, from where a common vacuum level puts them."}, "search": ["the learned potential PET-MAD, with D3's dispersion, relaxed 32 placings, and has a work of separation of 0.38 J/m² for this one", "Ba₃P₄ ends, before relaxing and in one cell of its face, in P, Ba₂ at 0.7 Å, P₃ at 1.8 Å, Ba₂ at 2.6 Å", "GaTe ends, before relaxing and in one cell of its face, in Te, Te₂ at 0.8 Å, Ga₂ at 1.5 Å, Ga at 2.4 Å"], "other_endings": [], "bonding": "shortest distance across 3.52 Å (Te–Ba, the film's atom first); contacts within 1.17 times their covalent radii and 0.7 Å of both atoms' shortest: Te–Ba 4.8 per nm² at 3.52–4.07 Å", "structure": {"cell_A": [[-12.368, 0.0, 0.0], [-6.184, -11.743, 0.0], [0.0, 0.0, 60.48]], "symbols": "P Ba Ba P P P Ba Ba P P P Ba Ba P P Ba Ba P P P Ba Ba P P P Ba Ba P P Ba Ba P P P Ba Ba P P P Ba Ba P P Ba Ba P P P Ba Ba P P P Ba Ba P P Ba Ba P P P Ba Ba P P P Ba Ba P P Ba Ba P P P Ba Ba P P P Ba Ba P P Ba Ba P P P Ba Ba P P P Ba Ba P P Ba Ba P P P Ba Ba P P P Ba Ba P Te Te Te Ga Ga Ga Ga Ga Ga Te Te Te Te Te Te Ga Ga Ga Ga Ga Ga Te Te Te Te Te Te Ga Ga Ga Ga Ga Ga Te Te Te Te Te Te Ga Ga Ga Ga Ga Ga Te Te Te Te Te Te Ga Ga Ga Ga Ga Ga Te Te Te Te Te Te Ga Ga Ga Ga Ga Ga Te Te Te Te Te Te Ga Ga Ga Ga Ga Ga Te Te Te Te Te Te Ga Ga Ga Ga Ga Ga Te Te Te Te Te Te Ga Ga Ga Ga Ga Ga Te Te Te", "substrate_atoms": 112, "positions_from_the_learned_potential_A": [[-12.07, -3.22, 7.79], [-12.23, -0.21, 8.51], [-10.83, -5.97, 8.52], [-10.74, -2.88, 9.49], [-7.56, -6.98, 9.47], [-6.25, -8.78, 9.42], [-9.27, -9.28, 10.67], [-7.7, -3.63, 10.32], [-6.21, -10.24, 11.21], [-7.67, -0.2, 11.16], [-10.83, -4.28, 11.34], [-10.77, -1.18, 12.3], [-12.33, -7.1, 12.39], [-12.24, -3.93, 13.04], [-9.15, -7.91, 13.51], [-9.22, -4.72, 14.15], [-7.68, -10.69, 14.27], [-7.77, -7.57, 15.22], [-10.69, -11.62, 15.27], [-9.31, -1.62, 15.29], [-12.36, -2.39, 16.15], [-10.82, -8.26, 16.15], [-9.31, -3.16, 17.01], [-10.69, -4.9, 17.03], [-7.77, -8.94, 17.08], [-7.68, -5.82, 18.03], [-9.22, -0.05, 18.15], [-9.15, -8.61, 18.79], [-12.24, -0.84, 19.26], [-12.31, -9.4, 19.9], [-10.77, -3.63, 20.02], [-10.86, -0.51, 20.97], [-7.6, -4.55, 21.02], [-6.22, -6.29, 21.04], [-9.27, -7.06, 21.9], [-7.73, -1.19, 21.9], [-6.22, -7.84, 22.76], [-7.6, -9.58, 22.78], [-10.86, -1.88, 22.83], [-10.77, -10.5, 23.78], [-12.31, -4.73, 23.9], [-12.24, -1.55, 24.54], [-9.18, -5.53, 24.93], [-9.23, -2.37, 25.62], [-7.69, -8.3, 25.78], [-7.78, -5.2, 26.65], [-10.8, -9.28, 26.9], [-9.34, -10.97, 26.81], [-6.2, -0.2, 27.43], [-10.83, -5.82, 27.66], [-9.35, -0.74, 28.53], [-10.68, -2.52, 28.48], [-7.7, -6.56, 28.52], [-7.8, -3.45, 29.63], [-9.29, -9.33, 29.7], [-9.05, -6.23, 30.15], [-5.89, -3.22, 7.79], [-6.05, -0.21, 8.51], [-4.65, -5.97, 8.52], [-4.55, -2.88, 9.49], [-13.74, -6.98, 9.47], [-12.43, -8.78, 9.42], [-15.45, -9.28, 10.67], [-13.88, -3.63, 10.32], [-12.4, -10.24, 11.21], [-1.48, -0.2, 11.16], [-4.65, -4.28, 11.34], [-4.59, -1.18, 12.3], [-6.14, -7.1, 12.39], [-6.05, -3.93, 13.04], [-15.33, -7.91, 13.51], [-3.04, -4.72, 14.15], [-13.86, -10.69, 14.27], [-13.95, -7.57, 15.22], [-16.88, -11.62, 15.27], [-3.13, -1.62, 15.29], [-6.18, -2.39, 16.15], [-4.63, -8.26, 16.15], [-3.13, -3.16, 17.01], [-4.51, -4.9, 17.03], [-13.95, -8.94, 17.08], [-13.86, -5.82, 18.03], [-3.04, -0.05, 18.15], [-15.33, -8.61, 18.79], [-6.05, -0.84, 19.26], [-6.13, -9.4, 19.9], [-4.58, -3.63, 20.02], [-4.68, -0.51, 20.97], [-13.78, -4.55, 21.02], [-12.41, -6.29, 21.04], [-15.46, -7.06, 21.9], [-1.54, -1.19, 21.9], [-12.41, -7.84, 22.76], [-13.78, -9.58, 22.78], [-4.68, -1.88, 22.83], [-16.95, -10.5, 23.78], [-6.13, -4.73, 23.9], [-6.05, -1.55, 24.54], [-3.02, -5.53, 24.94], [-3.03, -2.37, 25.62], [-13.89, -8.31, 25.76], [-13.97, -5.21, 26.63], [-16.94, -9.26, 26.91], [-15.51, -10.98, 26.81], [-12.38, -0.14, 27.49], [-4.64, -5.82, 27.71], [-3.12, -0.74, 28.51], [-4.46, -2.51, 28.51], [-13.85, -6.58, 28.5], [-13.91, -3.47, 29.55], [-15.31, -9.35, 29.7], [-15.16, -6.27, 30.16], [-10.39, -8.44, 52.69], [-4.21, -4.78, 51.96], [-6.27, -0.31, 51.86], [-12.45, -7.37, 51.35], [-10.39, -10.53, 51.07], [-6.27, -4.19, 50.34], [-6.26, -1.87, 49.66], [-12.45, -7.3, 48.93], [-10.39, -10.44, 48.65], [-10.39, -5.78, 48.17], [-4.2, -1.28, 48.04], [-12.45, -9.39, 47.31], [-4.2, -3.92, 45.14], [-6.26, -0.28, 44.4], [-10.39, -7.53, 44.28], [-6.26, -2.87, 43.8], [-12.45, -6.0, 43.51], [-10.39, -11.44, 42.78], [-10.39, -9.1, 42.11], [-6.26, -2.8, 41.38], [-12.45, -5.93, 41.09], [-4.2, -1.27, 40.61], [-12.45, -8.52, 40.48], [-6.26, -4.88, 39.75], [-12.45, -11.16, 37.59], [-10.39, -7.52, 36.85], [-4.19, -3.04, 36.74], [-10.39, -10.11, 36.26], [-6.26, -1.51, 35.99], [-12.44, -6.92, 35.21], [-4.21, -4.6, 34.55], [-10.42, -10.06, 33.85], [-6.25, -1.42, 33.57], [-12.43, -8.49, 32.97], [-6.26, -4.02, 32.89], [-4.22, -0.38, 32.15], [-6.26, -8.44, 52.69], [-12.45, -4.78, 51.96], [-2.14, -0.31, 51.86], [-8.33, -7.37, 51.35], [-6.27, -10.53, 51.07], [-14.51, -4.19, 50.34], [-2.14, -1.87, 49.66], [-8.32, -7.3, 48.93], [-6.26, -10.44, 48.65], [-6.26, -5.78, 48.17], [-12.45, -1.28, 48.04], [-8.32, -9.39, 47.31], [-12.45, -3.92, 45.14], [-2.14, -0.28, 44.4], [-6.26, -7.53, 44.28], [-2.14, -2.87, 43.8], [-8.32, -6.0, 43.51], [-6.26, -11.44, 42.78], [-6.26, -9.1, 42.11], [-2.14, -2.8, 41.38], [-8.32, -5.93, 41.09], [-12.45, -1.27, 40.61], [-8.32, -8.52, 40.48], [-14.51, -4.88, 39.75], [-8.32, -11.16, 37.59], [-6.26, -7.52, 36.85], [-12.44, -3.02, 36.76], [-6.26, -10.12, 36.25], [-2.13, -1.49, 35.98], [-8.33, -6.9, 35.23], [-12.4, -4.58, 34.56], [-6.27, -10.1, 33.83], [-2.14, -1.38, 33.56], [-8.31, -8.57, 33.08], [-2.12, -3.99, 32.97], [-12.45, -0.39, 32.09], [-14.51, -8.44, 52.69], [-8.33, -4.78, 51.96], [-10.39, -0.31, 51.86], [-4.21, -7.37, 51.35], [-14.52, -10.53, 51.07], [-10.39, -4.19, 50.34], [-10.39, -1.87, 49.66], [-4.2, -7.3, 48.93], [-14.51, -10.44, 48.65], [-14.51, -5.78, 48.17], [-8.32, -1.28, 48.04], [-16.57, -9.39, 47.31], [-8.32, -3.92, 45.14], [-10.39, -0.28, 44.4], [-14.51, -7.53, 44.28], [-10.39, -2.87, 43.8], [-4.2, -6.0, 43.51], [-14.51, -11.44, 42.78], [-14.51, -9.1, 42.11], [-10.39, -2.8, 41.38], [-4.2, -5.93, 41.09], [-8.32, -1.27, 40.61], [-16.57, -8.52, 40.48], [-10.39, -4.88, 39.75], [-16.57, -11.16, 37.59], [-14.51, -7.52, 36.85], [-8.34, -3.04, 36.7], [-14.51, -10.11, 36.26], [-10.39, -1.49, 35.95], [-4.2, -6.93, 35.23], [-8.35, -4.59, 34.5], [-14.48, -10.01, 33.84], [-10.41, -1.45, 33.52], [-16.6, -8.54, 33.02], [-10.4, -4.02, 32.83], [-8.31, -0.38, 32.18]], "relaxed_positions_A": [[-12.07, -3.22, 7.79], [-12.23, -0.21, 8.51], [-10.83, -5.97, 8.52], [-10.74, -2.88, 9.49], [-7.56, -6.98, 9.47], [-6.25, -8.78, 9.42], [-9.27, -9.28, 10.67], [-7.7, -3.63, 10.32], [-6.21, -10.24, 11.21], [-7.67, -0.2, 11.16], [-10.83, -4.28, 11.34], [-10.77, -1.18, 12.3], [-12.33, -7.1, 12.39], [-12.24, -3.93, 13.04], [-9.15, -7.91, 13.51], [-9.22, -4.72, 14.15], [-7.68, -10.69, 14.27], [-7.77, -7.57, 15.22], [-10.69, -11.62, 15.27], [-9.31, -1.62, 15.29], [-12.36, -2.39, 16.15], [-10.82, -8.26, 16.15], [-9.31, -3.16, 17.01], [-10.69, -4.9, 17.03], [-7.77, -8.94, 17.08], [-7.68, -5.82, 18.03], [-9.22, -0.05, 18.15], [-9.15, -8.61, 18.79], [-12.24, -0.84, 19.26], [-12.31, -9.4, 19.9], [-10.77, -3.63, 20.02], [-10.86, -0.51, 20.97], [-7.6, -4.55, 21.02], [-6.22, -6.29, 21.04], [-9.27, -7.06, 21.9], [-7.73, -1.19, 21.9], [-6.22, -7.84, 22.76], [-7.6, -9.58, 22.78], [-10.86, -1.88, 22.83], [-10.77, -10.5, 23.78], [-12.31, -4.73, 23.9], [-12.24, -1.55, 24.54], [-9.17, -5.52, 24.94], [-9.24, -2.38, 25.66], [-7.7, -8.29, 25.77], [-7.77, -5.21, 26.68], [-10.78, -9.29, 26.92], [-9.32, -10.98, 26.82], [-6.18, -0.21, 27.44], [-10.81, -5.86, 27.67], [-9.37, -0.72, 28.57], [-10.66, -2.53, 28.56], [-7.69, -6.55, 28.57], [-7.76, -3.48, 29.57], [-9.19, -9.28, 29.63], [-9.07, -6.21, 30.21], [-5.89, -3.22, 7.79], [-6.05, -0.21, 8.51], [-4.65, -5.97, 8.52], [-4.55, -2.88, 9.49], [-13.74, -6.98, 9.47], [-12.43, -8.78, 9.42], [-15.45, -9.28, 10.67], [-13.88, -3.63, 10.32], [-12.4, -10.24, 11.21], [-1.48, -0.2, 11.16], [-4.65, -4.28, 11.34], [-4.59, -1.18, 12.3], [-6.14, -7.1, 12.39], [-6.05, -3.93, 13.04], [-15.33, -7.91, 13.51], [-3.04, -4.72, 14.15], [-13.86, -10.69, 14.27], [-13.95, -7.57, 15.22], [-16.88, -11.62, 15.27], [-3.13, -1.62, 15.29], [-6.18, -2.39, 16.15], [-4.63, -8.26, 16.15], [-3.13, -3.16, 17.01], [-4.51, -4.9, 17.03], [-13.95, -8.94, 17.08], [-13.86, -5.82, 18.03], [-3.04, -0.05, 18.15], [-15.33, -8.61, 18.79], [-6.05, -0.84, 19.26], [-6.13, -9.4, 19.9], [-4.58, -3.63, 20.02], [-4.68, -0.51, 20.97], [-13.78, -4.55, 21.02], [-12.41, -6.29, 21.04], [-15.46, -7.06, 21.9], [-1.54, -1.19, 21.9], [-12.41, -7.84, 22.76], [-13.78, -9.58, 22.78], [-4.68, -1.88, 22.83], [-16.95, -10.5, 23.78], [-6.13, -4.73, 23.9], [-6.05, -1.55, 24.54], [-3.01, -5.53, 24.94], [-3.05, -2.39, 25.66], [-13.88, -8.3, 25.76], [-13.97, -5.22, 26.66], [-16.93, -9.28, 26.91], [-15.49, -10.98, 26.82], [-12.36, -0.16, 27.49], [-4.62, -5.87, 27.71], [-3.09, -0.73, 28.55], [-4.44, -2.49, 28.63], [-13.84, -6.57, 28.55], [-13.88, -3.51, 29.51], [-15.26, -9.3, 29.63], [-15.21, -6.28, 30.2], [-10.38, -8.44, 52.66], [-4.2, -4.78, 51.93], [-6.26, -0.31, 51.83], [-12.45, -7.37, 51.32], [-10.39, -10.53, 51.04], [-6.26, -4.2, 50.31], [-6.26, -1.88, 49.64], [-12.44, -7.31, 48.9], [-10.38, -10.45, 48.62], [-10.38, -5.78, 48.14], [-4.2, -1.29, 48.01], [-12.44, -9.39, 47.28], [-4.2, -3.93, 45.12], [-6.26, -0.29, 44.38], [-10.38, -7.53, 44.26], [-6.26, -2.88, 43.78], [-12.44, -6.0, 43.48], [-10.38, -11.44, 42.75], [-10.38, -9.11, 42.08], [-6.26, -2.8, 41.35], [-12.44, -5.93, 41.06], [-4.2, -1.27, 40.58], [-12.44, -8.52, 40.46], [-6.26, -4.88, 39.72], [-12.44, -11.16, 37.56], [-10.38, -7.52, 36.82], [-4.17, -3.03, 36.68], [-10.38, -10.11, 36.23], [-6.26, -1.51, 35.95], [-12.44, -6.91, 35.19], [-4.2, -4.62, 34.52], [-10.41, -10.11, 33.81], [-6.23, -1.45, 33.53], [-12.43, -8.51, 32.99], [-6.25, -4.06, 32.89], [-4.22, -0.41, 32.1], [-6.26, -8.44, 52.66], [-12.45, -4.78, 51.93], [-2.14, -0.31, 51.83], [-8.32, -7.37, 51.32], [-6.27, -10.53, 51.04], [-14.51, -4.2, 50.31], [-2.14, -1.88, 49.64], [-8.32, -7.31, 48.9], [-6.26, -10.45, 48.62], [-6.26, -5.78, 48.14], [-12.44, -1.29, 48.01], [-8.32, -9.39, 47.28], [-12.44, -3.93, 45.12], [-2.14, -0.29, 44.38], [-6.26, -7.53, 44.26], [-2.14, -2.88, 43.78], [-8.32, -6.0, 43.48], [-6.26, -11.44, 42.75], [-6.26, -9.11, 42.08], [-2.14, -2.8, 41.35], [-8.32, -5.93, 41.06], [-12.44, -1.27, 40.58], [-8.32, -8.52, 40.46], [-14.5, -4.88, 39.72], [-8.32, -11.16, 37.56], [-6.26, -7.52, 36.82], [-12.44, -2.99, 36.71], [-6.26, -10.13, 36.24], [-2.12, -1.46, 35.9], [-8.33, -6.92, 35.21], [-12.4, -4.57, 34.54], [-6.26, -10.14, 33.82], [-2.13, -1.43, 33.46], [-8.31, -8.58, 33.09], [-2.12, -4.05, 32.94], [-12.43, -0.4, 32.04], [-14.51, -8.44, 52.66], [-8.32, -4.78, 51.93], [-10.38, -0.31, 51.83], [-4.2, -7.37, 51.32], [-14.51, -10.53, 51.04], [-10.39, -4.2, 50.31], [-10.38, -1.88, 49.64], [-4.2, -7.31, 48.9], [-14.5, -10.45, 48.62], [-14.5, -5.78, 48.14], [-8.32, -1.29, 48.01], [-16.57, -9.39, 47.28], [-8.32, -3.93, 45.12], [-10.38, -0.29, 44.38], [-14.5, -7.53, 44.26], [-10.38, -2.88, 43.78], [-4.2, -6.0, 43.48], [-14.5, -11.44, 42.75], [-14.5, -9.11, 42.08], [-10.38, -2.8, 41.35], [-4.2, -5.93, 41.06], [-8.32, -1.27, 40.58], [-16.57, -8.52, 40.46], [-10.38, -4.88, 39.72], [-16.57, -11.16, 37.56], [-14.5, -7.52, 36.82], [-8.34, -3.04, 36.65], [-14.5, -10.11, 36.24], [-10.4, -1.48, 35.89], [-4.2, -6.95, 35.2], [-8.35, -4.61, 34.46], [-14.48, -10.04, 33.82], [-10.42, -1.48, 33.45], [-16.6, -8.56, 33.03], [-10.39, -4.06, 32.81], [-8.3, -0.41, 32.18]], "largest_force_eV_per_A": 0.024}, "run_times": ["structure search with the learned potential PET-MAD and D3 (220 atoms): 277 s on 16 vCPUs (AMD EPYC).", "r²SCAN+rVV10 potentials and edges of a bulk crystal in our DFT code, 2 runs (12 to 14 atoms): 12 to 18 s each on 16 vCPUs (Intel Xeon).", "HSE06 band edges of a bulk crystal in our DFT code, 2 runs (12 to 14 atoms): 19 to 23 s each on 16 vCPUs (AMD EPYC, Intel Xeon).", "r²SCAN+rVV10 relaxation of a slab in our DFT code, 3 runs (108 to 220 atoms): 199 to 1,873 s each on 16 vCPUs (Intel Xeon).", "r²SCAN+rVV10 single point of a slab in our DFT code, 3 runs (108 to 220 atoms): 45 to 477 s each on 16 vCPUs (Intel Xeon)."]}